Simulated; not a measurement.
{"material": "R-3 MgTiO₃(01-12) on Cmc2₁ Si₂N₂O(110)", "family": "junctions of semiconductors and insulators", "design": {"substrate": "Si2N2O", "film": "MgTiO3", "fit": 1}, "method": "One abrupt interface between two stoichiometric slabs in vacuum, at 0 K, with the film strained to the substrate. Indices are on the axes of each space group's standard setting. Each crystal was relaxed beforehand in r²SCAN+rVV10 in VASP. The learned potential PET-MAD ranked its faces and endings, and with D3 chose the arrangement, and but for magnetic metals and some other magnets set the film's thinning and inner displacements and each slab's far face, which DFT holds as they are. r²SCAN+rVV10 in our DFT code (PAW, 480 eV, dipole correction) relaxed up to 6 Å on each side of the interface, and the same atoms of each slab alone, for up to three pairs of endings. The values are those of the pair with the highest work of separation less the cost of its two cuts, which is the potential's less what the bare slabs gain in DFT. Band edges are those of the unstrained bulk crystals in HSE06, plus any spin–orbit shift from r²SCAN in VASP, lined up by the atoms' potentials in each slab's middle, and followed to the interface along any field there.", "check_against_measurements": {"summary": "The valence offsets were compared with published measurements on 103 pairs, whatever face was measured, and the conduction offsets on 40, many of them derived from measured gaps. They were 0.91 and 0.93 eV off (root mean square). Half of the valence offsets were within 0.38 eV, but 19 missed by over 1 eV, and the worst by 3.9 eV. Sorted afterwards, those with a face that is said to be made neutral by a partly filled plane, or with a warning of a field, did no better than predicting no change, and those with a gap of over 6 eV were about 1.2 eV off. The work and the dipole are unchecked. About a fifth of the library was added after this comparison: most of its magnets, ordered alloys and semimetals, every crystal of over 24 atoms, and those with Pr, Nd or a noble gas.", "properties": {"valence offset": {"bar": "missed, with a mean error in a change of 0.92 eV, against a bar of 0.35 and 1.76 for predicting no change", "least_change_taken_as_resolved": "0.95 eV"}, "conduction offset": {"bar": "missed, with a mean error in a change of 0.70 eV, against a bar of 0.35 and 1.42 for predicting no change", "least_change_taken_as_resolved": "0.95 eV"}}}, "known_limit": "Our DFT code often warns that a k-mesh, which is shifted off Γ, lacks the crystal's symmetry. For 107 bulk crystals with that warning, the HSE06 gaps were within 0.1 eV of VASP's. Its effect on the slabs is untested.", "warnings": ["Nothing tests how far the two crystals would react in time, or whether this interface could be grown. Other faces, endings or oxygen contents can give very different values."], "substrate": {"formula": "Si2N2O", "space_group": "Cmc2_1", "lattice_lengths_A": [8.874, 5.489, 4.849], "face": "(110)", "cells_in_the_ending": 1, "outer_planes_before_relaxing": "SiN, O at 0.6 Å, N at 1.2 Å, Si₂ at 1.6 Å", "on_the_relaxed_bare_face": "each element's outermost atom lies at a depth of 0.0 Å for N, 0.4 Å for Si and 0.5 Å for O", "hse06_gap_eV": 6.65, "r2scan_rvv10_gap_without_spin_orbit_coupling_eV": 5.54, "spin_orbit_coupling_included": false, "bare_ionisation_energy_eV": 7.83, "bare_electron_affinity_eV": 1.18}, "film": {"formula": "MgTiO3", "space_group": "R-3", "lattice_lengths_A": [5.045, 5.045, 13.805], "face": "(01-12)", "cells_in_the_ending": 1, "outer_planes_before_relaxing": "O₂, MgTi at 0.4 Å, O₂ at 1.2 Å, MgTiO at 2.1 Å", "on_the_relaxed_bare_face": "each element's outermost atom lies at a depth of 0.0 Å for O, 0.5 Å for Mg and 0.6 Å for Ti", "note": "The lattice lengths are the unstrained crystal's, and the bare levels the strained film's.", "hse06_gap_eV": 5.27, "r2scan_rvv10_gap_without_spin_orbit_coupling_eV": 4.02, "spin_orbit_coupling_included": false, "bare_ionisation_energy_eV": 7.57, "bare_electron_affinity_eV": 2.31}, "fit": "1 cell of MgTiO₃(01-12) on 1 of Si₂N₂O(110), with [2-1-10] along [001], in 25.3 Å² and 90 atoms; the film is strained by −3.9% and −4.2% in the plane and +4.4% along its normal", "values": {"valence_offset_eV": -0.87, "conduction_offset_eV": -2.25, "work_of_separation_J_per_m2": 3.05, "shortest_distance_across_A": 1.65, "interface_dipole_eV": -1.12, "alignment": "staggered (type II), with the lower conduction edge in MgTiO₃ and the higher valence edge in Si₂N₂O"}, "standard_errors": {}, "definitions": {"valence_offset_eV": "The film's valence edge less the substrate's.", "conduction_offset_eV": "The film's conduction edge less the substrate's.", "work_of_separation_J_per_m2": "The energy to part the interface into two relaxed slabs, with the film still strained.", "shortest_distance_across_A": "The shortest distance between an atom of the substrate and one of the film.", "interface_dipole_eV": "How far joining raises the film's levels against the substrate's, from where a common vacuum level puts them."}, "search": ["the learned potential PET-MAD, with D3's dispersion, relaxed 32 placings, and has a work of separation of 3.15 J/m² for this one", "Si₂N₂O ends, before relaxing and in one cell of its face, in SiN, O at 0.6 Å, N at 1.2 Å, Si₂ at 1.6 Å", "MgTiO₃ ends, before relaxing and in one cell of its face, in O₂, MgTi at 0.4 Å, O₂ at 1.2 Å, MgTiO at 2.1 Å"], "other_endings": [], "bonding": "shortest distance across 1.65 Å (O–Si, the film's atom first); contacts within 1.17 times their covalent radii and 0.7 Å of both atoms' shortest: O–Si 4.0 per nm² at 1.65 Å, Ti–N 4.0 per nm² at 1.98 Å", "structure": {"cell_A": [[4.849, 0.0, 0.0], [0.0, 5.217, 0.0], [0.0, 0.0, 50.4]], "symbols": "N Si O N Si Si N O Si N N Si O N Si Si N O Si N N Si O N Si Si N O Si N N Si O N Si Si N O Si N O O Ti Mg O O Mg Ti O O O O Ti Mg O O Mg Ti O O O O Ti Mg O O Mg Ti O O O O Ti Mg O O Mg Ti O O O O Ti Mg O O Mg Ti O O", "substrate_atoms": 40, "positions_from_the_learned_potential_A": [[0.73, 2.26, 6.96], [2.23, 2.62, 7.38], [2.81, 4.1, 7.49], [3.18, 1.46, 8.12], [0.03, 1.68, 8.36], [2.43, 0.01, 8.64], [0.75, 0.19, 8.93], [0.22, 2.77, 9.6], [4.85, 4.31, 10.05], [3.17, 4.71, 10.11], [0.75, 4.51, 11.59], [2.42, 4.88, 11.65], [2.68, 1.17, 12.18], [3.17, 3.77, 12.74], [4.85, 4.01, 13.06], [2.42, 2.33, 13.3], [0.75, 2.56, 13.61], [0.25, 5.16, 14.17], [4.85, 1.45, 14.71], [3.17, 1.84, 14.77], [0.75, 1.61, 16.25], [2.42, 1.99, 16.31], [2.68, 3.5, 16.85], [3.17, 0.89, 17.41], [4.85, 1.12, 17.73], [2.42, 4.66, 17.96], [0.75, 4.89, 18.28], [0.25, 2.27, 18.84], [4.85, 3.78, 19.38], [3.17, 4.16, 19.43], [0.75, 3.93, 20.92], [2.43, 4.29, 20.98], [2.7, 0.57, 21.53], [3.18, 3.17, 22.03], [4.84, 3.38, 22.37], [2.46, 1.73, 22.64], [0.77, 1.94, 22.9], [0.15, 4.49, 23.57], [0.0, 0.86, 23.99], [3.24, 1.32, 24.09], [0.56, 0.86, 43.44], [1.54, 3.42, 43.24], [0.1, 2.47, 42.85], [2.26, 0.01, 42.97], [3.79, 4.0, 42.3], [3.25, 1.48, 42.14], [4.71, 0.24, 41.33], [2.46, 2.95, 41.36], [0.71, 2.18, 41.07], [1.68, 4.79, 40.89], [3.05, 3.02, 39.6], [4.01, 0.39, 39.42], [2.35, 4.88, 39.17], [4.83, 2.24, 39.16], [1.43, 1.05, 38.36], [0.89, 3.76, 38.29], [2.35, 2.55, 37.48], [4.81, 5.14, 37.47], [3.15, 4.42, 37.21], [4.13, 1.78, 37.07], [0.61, 0.03, 35.72], [1.6, 2.62, 35.58], [4.79, 1.9, 35.32], [2.4, 4.49, 35.31], [3.86, 3.27, 34.51], [3.32, 0.78, 34.44], [4.77, 4.79, 33.63], [2.39, 2.16, 33.62], [0.72, 1.44, 33.36], [1.71, 4.02, 33.22], [3.04, 2.27, 31.87], [4.03, 4.86, 31.73], [2.36, 4.14, 31.47], [4.82, 1.51, 31.46], [1.43, 0.31, 30.66], [0.9, 3.02, 30.58], [2.34, 1.82, 29.76], [4.82, 4.4, 29.78], [3.16, 3.68, 29.51], [4.14, 1.07, 29.39], [0.64, 4.54, 28.05], [1.61, 1.85, 27.86], [4.76, 1.16, 27.68], [2.44, 3.82, 27.6], [3.94, 2.59, 26.79], [3.41, 0.1, 26.72], [0.04, 4.09, 25.96], [2.45, 1.67, 25.87], [0.73, 0.76, 25.47], [1.76, 3.28, 25.66]], "relaxed_positions_A": [[0.73, 2.26, 6.96], [2.23, 2.62, 7.38], [2.81, 4.1, 7.49], [3.18, 1.46, 8.12], [0.03, 1.68, 8.36], [2.43, 0.01, 8.64], [0.75, 0.19, 8.93], [0.22, 2.77, 9.6], [4.85, 4.31, 10.05], [3.17, 4.71, 10.11], [0.75, 4.51, 11.59], [2.42, 4.88, 11.65], [2.68, 1.17, 12.18], [3.17, 3.77, 12.74], [4.85, 4.01, 13.06], [2.42, 2.33, 13.3], [0.75, 2.56, 13.61], [0.25, 5.16, 14.17], [4.85, 1.45, 14.71], [3.17, 1.84, 14.77], [0.75, 1.61, 16.25], [2.42, 1.99, 16.31], [2.68, 3.5, 16.85], [3.17, 0.89, 17.41], [4.85, 1.12, 17.73], [2.42, 4.66, 17.96], [0.75, 4.89, 18.28], [0.25, 2.27, 18.84], [4.85, 3.78, 19.38], [3.17, 4.16, 19.43], [0.75, 3.93, 20.93], [2.43, 4.3, 20.98], [2.71, 0.57, 21.53], [3.18, 3.17, 22.03], [4.85, 3.38, 22.38], [2.46, 1.74, 22.64], [0.78, 1.94, 22.91], [0.16, 4.49, 23.58], [0.01, 0.86, 24.0], [3.24, 1.32, 24.1], [0.55, 0.86, 43.47], [1.53, 3.41, 43.28], [0.09, 2.47, 42.89], [2.24, 0.0, 43.01], [3.77, 3.99, 42.33], [3.24, 1.48, 42.17], [4.69, 0.23, 41.37], [2.45, 2.94, 41.4], [0.7, 2.18, 41.11], [1.67, 4.78, 40.92], [3.04, 3.02, 39.64], [4.0, 0.38, 39.46], [2.34, 4.88, 39.21], [4.81, 2.24, 39.2], [1.41, 1.05, 38.4], [0.88, 3.76, 38.33], [2.34, 2.55, 37.52], [4.8, 5.14, 37.51], [3.14, 4.42, 37.25], [4.12, 1.78, 37.11], [0.6, 0.03, 35.76], [1.59, 2.61, 35.62], [4.77, 1.89, 35.36], [2.39, 4.48, 35.35], [3.84, 3.27, 34.54], [3.31, 0.78, 34.47], [4.76, 4.79, 33.66], [2.37, 2.16, 33.65], [0.71, 1.44, 33.4], [1.7, 4.02, 33.26], [3.03, 2.27, 31.91], [4.01, 4.85, 31.77], [2.35, 4.13, 31.51], [4.81, 1.5, 31.5], [1.43, 0.3, 30.7], [0.88, 3.01, 30.61], [2.32, 1.81, 29.78], [4.81, 4.4, 29.81], [3.15, 3.68, 29.54], [4.12, 1.07, 29.42], [0.63, 4.54, 28.07], [1.6, 1.85, 27.89], [4.75, 1.16, 27.7], [2.43, 3.82, 27.62], [3.92, 2.59, 26.81], [3.39, 0.1, 26.73], [0.02, 4.08, 25.97], [2.44, 1.66, 25.88], [0.72, 0.75, 25.48], [1.74, 3.27, 25.69]], "largest_force_eV_per_A": 0.065}, "run_times": ["structure search with the learned potential PET-MAD and D3 (90 atoms): 225 s on 16 vCPUs (AMD EPYC).", "r²SCAN+rVV10 potentials and edges of a bulk crystal in our DFT code, 2 runs (10 atoms): 5 to 12 s each on 16 vCPUs (AMD EPYC).", "HSE06 band edges of a bulk crystal in our DFT code, 2 runs (10 atoms): 7 s each on 16 vCPUs (AMD EPYC).", "r²SCAN+rVV10 relaxation of a slab in our DFT code, 3 runs (40 to 90 atoms): 34 to 192 s each on 16 vCPUs (Intel Xeon).", "r²SCAN+rVV10 single point of a slab in our DFT code, 3 runs (40 to 90 atoms): 17 to 100 s each on 16 vCPUs (AMD EPYC, Intel Xeon)."]}